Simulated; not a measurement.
{"film": "amorphous In–Ti oxide (In:Ti = 5:1)", "defect": "an oxygen vacancy", "series": "Oxygen vacancies in amorphous In–Ti oxide (In:Ti = 5:1), from site to site", "method": "Plane-wave PAW DFT in our DFT code, at the one k-point (¼, ¼, ¼) and at the film's own fixed lattice. r²SCAN found the structures, with the middle of a smooth cutoff at 330 eV in the searches and then at 540 eV. HSE06, DD-PBE0 and HISS are single points at those structures, at 510 eV. DD-PBE0 has 1/ε∞ = 0.24 of exact exchange, by the film's calculated ε∞, and HISS is a double range-separated hybrid. An even number of electrons was relaxed without spin, and then tested for a lower magnetic state in r²SCAN, but in the hybrids' single points only at saddles with a narrow gap, and where Ti has about a fifth or more of r²SCAN's highest filled level. \"HSE06, relaxed\" is no single point, but has each structure converged again in HSE06. At each charge DFT relaxed starting structures about the site, and for a full shell that stayed there a learned potential proposed more. The lowest form at the site was taken, which needn't be the lowest in the cell. Where hops were searched, it then settled, step by step, into any lower minimum that it reaches with its electrons kept, either over less than 0.2 eV or, if that minimum is no hop away, by a way no higher than its lowest hop. Values are for the settled form unless they say otherwise. No search was made for single electrons on one or two Ti ions, which r²SCAN may not hold. A vacancy lies at that O site of the perfect film which is left over when all O are matched to those by the least movement, so it can move while trapped electrons stay on some of the same metals. An ionised one often settles at another site, and its main level then includes that move. Annealing, which wasn't done, would let an ionised one find lower sites and the glass close up further about it, and so raise its levels. Where no other start held two electrons, some moved metals or an O by 1 to 3 Å to make room for them, and how fast such a form arises is unknown. A hop moves an O or H by over 1.5 Å to another site, or changes what an H is bonded to. It keeps any trapped electrons at every minimum and saddle on its way, and in r²SCAN has a barrier back of at least 0.15 eV. Its barrier is r²SCAN's highest saddle over the start, with no zero-point energy or correction for images. Where it has several, those within 0.1 eV of that one were tested too, and some lower ones, as where its prefactor is large. Its rate adds the waiting time over any of them that lengthens the wait by a quarter or more in some method. An untested one may still be the slowest. A rate is along that one way, and counts no time in any minimum but the start. A hop's end may fall further. A single hop may be undone, so these aren't the activation energies of diffusion. Climbing-image nudged elastic bands (NEBs) ran towards the likeliest neighbouring minima. A saddle was sought at each hump, and any that converged was relaxed down both sides, until saddles, or NEBs with no hump, joined the two ends, or a few rounds had run. The lowest hops found are given, with each sort of end in turn. Rates are from harmonic transition-state theory with quantum modes and no thermal expansion, times Skodje and Truhlar's tunnelling factor for a parabolic barrier. A prefactor is one saddle's rate divided by exp(−barrier/kT), so it includes the zero-point energy, which the barrier leaves out. Every method's rate has r²SCAN's prefactor, in which any other mode within 15 cm⁻¹ of zero counts as 15. The modes are the whole cell's, at the lower cutoff. Structures and charges are r²SCAN's. A metal counts as bonded to O and to H within 2.65 and 2.45 Å for In and 2.55 and 2.3 Å for Ti. A bond to O is broken or made if it passes that by 0.15 Å on both sides. Coordinates are in Å from the O, the vacant site, the H or the middle of two H.", "film's_making": "The film is modelled by 6 cubic and periodic cells of 155 atoms, with no surface and no hydrogen of their own. They're fully oxidised (In at +3, Ti at +4), so no cation dopes them, and they have no carriers. A learned potential cooled each from a melt, at 30 K/ps from 1,900 to 700 K, at no pressure. Its cations began mixed at random, and cells so small can't show whether they would separate. 1 more of this film's cells was dropped for beginning to crystallise. r²SCAN relaxed the cells to zero pressure, though a cube keeps a shear stress, mostly of 1 to 2 GPa, and aged them: it put a vacancy (neutral, and +2) or a proton at each O, or a hydride beside each metal atom, relaxed, undid that and relaxed again, and kept forms that were over 0.04 eV lower with no O–O or metal–metal bond. A wider search can still find lower ones. A sputtered or ALD film isn't made so, and its structure may differ.", "known_errors": "A random sample of defects was repeated, across some tens of amorphous oxides of In or Sn with various other cations. At the same structures, 55 r²SCAN barriers differed in VASP by 0.04 eV (root mean square; 5% of their mean). Against the RPA at the same structures, 227 barriers differed by 14% of their mean in r²SCAN, 8% in HSE06, 7% in DD-PBE0 and 18% in HISS (root mean squares). On average r²SCAN's were 7% lower, and HISS's 7% higher. The following tests are of the same methods in amorphous In–Ga–Zn oxides, and not in this film. At 34 sites r²SCAN's search was repeated with twice the effort and another seed. Of their 50 lowest barriers, 37 stayed within 0.05 eV. The rest moved by a median of 24%, and three several-fold, mostly as the defect began in another form. At the full cutoff and with opposite finite differences, 12 hops' r²SCAN prefactors moved by 0.08 of a decade (root mean square; 20%), but the harmonic approximation itself wasn't tested. Converged again in cells eight times as large, in r²SCAN at the lower cutoff, 61 barriers moved by 0.10 eV (root mean square; 12% of their mean), and most where the defect rearranges the film widely. Nine more had saddles whose filled level lay over r²SCAN's conduction edge or within 0.3 eV of it, and at least four of those ionised. Even with their electrons kept at the defect, the nine fell by 25% on average (17% in HSE06 at those structures), and two by over 75%. ", "lab_check": "Nothing that this method gives for defects in this film has been checked against measurements. Against six measured amorphous oxides with Sn or Mg, HSE06's gaps were on average 31% too narrow, and HISS's and DD-PBE0's 12 and 15% off (root mean squares). What follows is of the same method in oxides of In, Ga and Zn alone. We found no measured barrier or rate that is known to be this defect's, so these values are unchecked. Models of films' anneals and transistors' drift that were built on like calculations have missed their tests against measurements.", "cell": {"atoms": "In50 Ti10 O95", "side_Å": 12.68, "film's_density_g/cm³": 6.37}, "site": "cell 6, site 84 (In3), an O that was chosen at random, apart from its cell's others", "charges": [{"charge": "+2", "start": {"vacant_O_site_in_the_perfect_film,_which_isn't_the_chosen_one": {"its_metals_(and_how_many_O_each_has)": "Ti at 1.88 Å (5 O), In at 2.16 Å (5 O), In at 2.19 Å (6 O)", "Bader_charge_e": -1.26, "electron's_potential_energy_over_the_mean_at_O_eV": 0.06}}, "search": "29 relaxations at neighbouring places, 56 NEBs and 71 saddles", "hops": [{"hop": "the vacancy moves", "saddles_on_the_way": 1, "film's_change": {"furthest_move": "O by 1.79 Å", "move_over_0.5_Å": "4 O and 1 In", "bonds_broken": "2 In–O and 1 Ti–O", "bonds_made": "3 In–O and 3 Ti–O"}, "saddle": {"its_unstable_mode_moves_most": "O", "moving_O's_metals": "In at 2.06 Å (6 O), In at 2.10 Å (6 O)", "atoms_within_3.5_Å_of_the_moving_O_xyz": "O 0.00 0.00 0.00; In 1.51 0.90 1.08; In -2.07 -0.11 0.35; O -1.97 -0.19 -1.92; O 0.43 2.73 -0.18; In -0.24 0.74 -2.72; O 0.74 -0.04 2.97; In 1.40 -1.91 2.23; O -2.23 -0.52 2.38; O -2.58 2.08 0.34; O -2.37 -2.36 -0.03; O 0.99 -1.13 -2.99; O 3.01 -0.64 1.64; O 2.98 1.82 -0.22", "imaginary_wavenumber_cm⁻¹": 83}, "end": {"metals_about_the_emptied_site": "In3"}, "end_over_the_start_eV": {"r²SCAN": 0.02, "HSE06": 0.17, "DD-PBE0": 0.16, "HISS": 0.16}, "barrier_eV": {"r²SCAN": 0.54, "HSE06": 0.53, "DD-PBE0": 0.54, "HISS": 0.51}, "barrier's_range_across_methods": {"eV": 0.03, "percent_of_their_mean": 6}, "zero-point_change_eV": 0.0, "rates": {"100 °C": {"prefactor_THz": 2.0, "log10_of_the_rate_per_second": {"r²SCAN": 4.9, "HSE06": 5.1, "DD-PBE0": 5.0, "HISS": 5.4}, "range_in_decades": 0.4}, "250 °C": {"prefactor_THz": 2.0, "log10_of_the_rate_per_second": {"r²SCAN": 7.1, "HSE06": 7.2, "DD-PBE0": 7.1, "HISS": 7.4}, "range_in_decades": 0.3}, "400 °C": {"prefactor_THz": 2.0, "log10_of_the_rate_per_second": {"r²SCAN": 8.2, "HSE06": 8.3, "DD-PBE0": 8.3, "HISS": 8.5}, "range_in_decades": 0.2}}, "notes": ["At the end, relaxing in HSE06 led to another structure, with a move of 0.7 Å, so that has no value."]}, {"hop": "the vacancy moves", "saddles_on_the_way": 4, "at_the_highest": "a rearrangement on the way", "film's_change": {"furthest_move": "O by 1.85 Å", "move_over_0.5_Å": "14 O and 4 In", "bonds_broken": "10 In–O and 3 Ti–O", "bonds_made": "8 In–O and 2 Ti–O"}, "saddle": {"its_unstable_mode_moves_most": "O", "moving_O's_metals": "Ti at 1.78 Å (4 O), In at 2.20 Å (6 O), Ti at 2.51 Å (6 O)", "atoms_within_3.5_Å_of_the_moving_O_xyz": "O 0.00 0.00 0.00; Ti -1.12 1.36 -0.26; In 1.74 -1.15 0.70; Ti 1.55 0.92 -1.74; O -0.41 1.70 -1.90; O 2.67 -0.08 -0.85; In -2.43 -1.55 -0.10; O -2.80 0.55 -0.50; O 2.18 0.62 1.84; O 0.87 -2.89 -0.23; O -1.03 2.69 0.96; O -1.34 0.51 2.86; O -1.75 -1.87 -2.15; O 2.16 2.50 -0.70; O 0.91 -2.10 2.52", "imaginary_wavenumber_cm⁻¹": 126}, "end": {"metals_about_the_emptied_site": "Ti3"}, "end_over_the_start_eV": {"r²SCAN": 0.12, "HSE06": -0.02, "DD-PBE0": -0.01, "HISS": -0.12}, "barrier_eV": {"r²SCAN": 0.65, "HSE06": 0.51, "DD-PBE0": 0.52, "HISS": 0.44}, "barrier's_range_across_methods": {"eV": 0.21, "percent_of_their_mean": 41}, "zero-point_change_eV": 0.04, "other_saddles_that_slow_it": [{"over_r²SCAN's_highest_eV": {"r²SCAN": -0.03, "HSE06": 0.04, "DD-PBE0": 0.03, "HISS": 0.11}, "imaginary_wavenumber_cm⁻¹": 84, "zero-point_change_eV": 0.03, "prefactor_THz": {"100 °C": 1.4, "250 °C": 1.6, "400 °C": 1.8}}], "rates": {"100 °C": {"prefactor_THz": 0.25, "log10_of_the_rate_per_second": {"r²SCAN": 2.6, "HSE06": 4.3, "DD-PBE0": 4.2, "HISS": 4.7}, "range_in_decades": 2.1}, "250 °C": {"prefactor_THz": 0.31, "log10_of_the_rate_per_second": {"r²SCAN": 5.2, "HSE06": 6.4, "DD-PBE0": 6.3, "HISS": 6.8}, "range_in_decades": 1.6}, "400 °C": {"prefactor_THz": 0.34, "log10_of_the_rate_per_second": {"r²SCAN": 6.6, "HSE06": 7.6, "DD-PBE0": 7.5, "HISS": 7.9}, "range_in_decades": 1.3}}, "notes": ["Its rates count the other saddle given too, while the barrier and the prefactor beside them are those of r²SCAN's highest alone. A height over it is from single points at both saddles, as the search left them, with spin tested only at a narrow gap."]}, {"hop": "the vacancy moves", "saddles_on_the_way": 5, "film's_change": {"furthest_move": "O by 1.69 Å", "move_over_0.5_Å": "19 O, 5 In and 1 Ti", "bonds_broken": "12 In–O and 4 Ti–O", "bonds_made": "12 In–O and 3 Ti–O"}, "saddle": {"its_unstable_mode_moves_most": "O", "moving_O's_metals": "Ti at 1.79 Å (5 O), In at 2.12 Å (5 O)", "atoms_within_3.5_Å_of_the_moving_O_xyz": "O 0.00 0.00 0.00; Ti -0.68 -1.49 0.73; In 0.11 2.12 -0.08; O 1.02 -1.74 1.56; In 2.18 0.09 1.62; O -1.09 1.80 -1.75; In -0.46 0.16 -2.77; O -1.89 -0.79 1.94; O -1.80 -2.14 -0.75; O 1.66 0.60 -2.34; O 2.18 2.06 0.43; O 0.77 1.17 3.10; O -0.66 2.95 1.62; O 3.37 -0.76 0.03", "imaginary_wavenumber_cm⁻¹": 62}, "end": {"metals_about_the_emptied_site": "In3Ti"}, "end_over_the_start_eV": {"r²SCAN": 0.31, "HSE06": 0.16, "DD-PBE0": 0.17, "HISS": 0.06}, "barrier_eV": {"r²SCAN": 0.93, "HSE06": 0.81, "DD-PBE0": 0.82, "HISS": 0.74}, "barrier's_range_across_methods": {"eV": 0.19, "percent_of_their_mean": 23}, "zero-point_change_eV": 0.03, "rates": {"100 °C": {"prefactor_THz": 1.1, "log10_of_the_rate_per_second": {"r²SCAN": -0.5, "HSE06": 1.1, "DD-PBE0": 1.0, "HISS": 2.1}, "range_in_decades": 2.5}, "250 °C": {"prefactor_THz": 1.4, "log10_of_the_rate_per_second": {"r²SCAN": 3.2, "HSE06": 4.3, "DD-PBE0": 4.3, "HISS": 5.0}, "range_in_decades": 1.8}, "400 °C": {"prefactor_THz": 1.5, "log10_of_the_rate_per_second": {"r²SCAN": 5.2, "HSE06": 6.1, "DD-PBE0": 6.1, "HISS": 6.6}, "range_in_decades": 1.4}}}], "notes": ["At the start, relaxing in HSE06 led to another structure, with a move of 1.4 Å, so that has no value."]}, {"charge": "0", "start": {"vacant_O_site_in_the_perfect_film": {"its_metals_(and_how_many_O_each_has)": "In at 2.06 Å (5 O), In at 2.06 Å (5 O), In at 2.08 Å (5 O)", "Bader_charge_e": -1.27, "electron's_potential_energy_over_the_mean_at_O_eV": -0.03}, "trapped_electrons": {"of_the_highest_filled_level": "In with 4 O has 20% (and gains 0.65 e), In with 5 O has 13% (and gains 0.41 e), In with 5 O has 5% (and gains 0.17 e)", "closest_of_those_metals": "In–In at 2.74 Å, against 3.08 in the perfect film"}}, "search": "14 relaxations at neighbouring places, 17 NEBs and 15 saddles", "ionising": "It can give electrons to the conduction band. In r²SCAN the lowest such way found has its top 1.37 eV over the start. That is only an upper bound, and has no rate, since the band lies well over its true edge at this k-point. That way is lower than any hop that was found at this charge, so in r²SCAN it would probably ionise first.", "hops": [{"hop": "the vacancy moves", "saddles_on_the_way": 4, "film's_change": {"furthest_move": "O by 3.17 Å", "move_over_0.5_Å": "4 O and 1 In", "bonds_broken": "5 In–O", "bonds_made": "2 In–O and 2 Ti–O"}, "saddle": {"its_unstable_mode_moves_most": "O", "moving_O's_metals": "In at 2.04 Å (5 O), Ti at 2.10 Å (6 O), In at 2.18 Å (6 O)", "atoms_within_3.5_Å_of_the_moving_O_xyz": "O 0.00 0.00 0.00; In 0.37 -1.86 0.75; Ti -1.34 0.21 -1.61; In -1.11 1.60 0.97; O -0.98 1.98 -1.21; O 1.88 -0.69 2.05; O -2.79 0.73 -0.04; O 0.06 -0.29 -2.90; O -2.28 -1.59 -1.17; O 0.19 -2.91 -1.29; In 3.27 0.16 0.81; O -1.15 0.90 3.07", "imaginary_wavenumber_cm⁻¹": 91}, "end": {"trapped_electrons": {"of_the_highest_filled_level": "In with 4 O has 25% (and gains 0.80 e), In with 5 O has 10% (and gains 0.29 e)", "closest_of_those_metals": "In–In at 2.82 Å, against 3.26 in the perfect film"}, "metals_about_the_emptied_site": "In3"}, "end_over_the_start_eV": {"r²SCAN": -0.38, "HSE06": -0.3, "DD-PBE0": -0.31, "HISS": -0.26, "HSE06, relaxed": -0.27}, "barrier_eV": {"r²SCAN": 2.02, "HSE06": 2.28, "DD-PBE0": 2.32, "HISS": 2.66, "HSE06, relaxed": 2.29}, "barrier's_range_across_methods": {"eV": 0.64, "percent_of_their_mean": 28}, "zero-point_change_eV": -0.07, "rates": {"100 °C": {"prefactor_THz": 250.0, "log10_of_the_rate_per_second": {"DD-PBE0": -17.0}}, "250 °C": {"prefactor_THz": 200.0, "log10_of_the_rate_per_second": {"DD-PBE0": -8.1}}, "400 °C": {"prefactor_THz": 180.0, "log10_of_the_rate_per_second": {"DD-PBE0": -3.1}}}, "notes": ["At the saddle, in r²SCAN, HSE06, HISS and relaxed HSE06, the highest filled level lies over the conduction edge or within 0.3 eV of it, so in a larger cell the band may take its electrons.", "At the saddle, the program warns of gap_may_close in relaxed HSE06."]}], "notes": ["The search went on past any minimum in which its electrons stayed on the same two metals, or in the same lone pair of a Sn, Sb or Ge, and counted that as its own site."]}], "note_on_the_runs": "A run of rough relaxations has up to four, with the time of all and the steps of the longest.", "run_times": ["rough r²SCAN relaxations of a search, in our DFT code, 15 runs (154 atoms): 309 to 1,461 s each on 4 vCPUs (AMD EPYC, Intel Xeon).", "rough r²SCAN bands, with their saddles and descents, in our DFT code, 73 runs (154 atoms): 144 to 8,358 s each on 4 vCPUs (AMD EPYC, Intel Xeon).", "r²SCAN saddle search and single point, in our DFT code, 5 runs (154 atoms): 297 to 676 s each on 8 vCPUs (AMD EPYC, Intel Xeon).", "single points in HSE06, DD-PBE0, HISS, with the search for lower states, in our DFT code, 8 runs (154 atoms): 45 to 201 s each on one H100.", "HSE06 saddle search and single point, in our DFT code, 4 runs (154 atoms): 31 to 47 s each on one H100.", "r²SCAN relaxation and single point, in our DFT code, 4 runs (154 atoms): 336 to 384 s each on 8 vCPUs (Intel Xeon).", "HSE06 relaxation and single point, in our DFT code, 4 runs (154 atoms): 23 to 28 s each on one H100.", "the whole cell's rough r²SCAN force constants, by finite differences, in our DFT code, 10 runs (154 atoms): 139 to 229 s each on one H100.", "single points in r²SCAN, HSE06, DD-PBE0, HISS, with the search for lower states, in our DFT code, 6 runs (154 atoms): 47 to 68 s each on one H100."]}